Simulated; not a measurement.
{"series": "Adsorption of the chlorosilanes on fluorinated rutile TiO₂(110), with 5.2 terminal F and 5.2 bridging F per nm²", "what_changes": "the number of Cl", "about": "These values are gathered from the members' own records, and the series may have further members that aren't given here. A pair of members is compared in the methods that have both. The methods disagree on it if two put it in opposite orders, each by more than any stated margin, and it's otherwise too close to tell if one is within that margin. Signs are counted likewise. A percentage is null where the mean size is within the margin. Agreement between methods doesn't show that they're right.", "quantities": [{"quantity": "adsorption energy, in eV", "methods_and_checks": ["Plane-wave PAW DFT, with one adsorbate in a periodic slab's cell. A learned potential proposed the poses, r²SCAN+rVV10 relaxed the best, and the other functionals took its lowest structure, which they relaxed again on metals and left as it was elsewhere, so another form may be lower in them. Each value is for the lowest structure found in which the adsorbate stays whole, counted from the clean slab and the free adsorbate, and is negative for binding. A member that reacted in every start, or in effect in its lowest structure, is missing. Reactions weren't searched for and no barrier was calculated, so a member with no remark on a lower product may be only metastable too. Members can also differ in their cell, as each one's coverage shows, and unlike surfaces in their slab's thickness and in how fully they're ended."], "members": [{"member": "SiH4", "note": "0.9 per nm²; no bond to the surface; counted from a metastable form of the clean slab; the search also met a lower product of a reaction, at -2.32 eV in r²SCAN+rVV10; that product may have a partly filled band, so its energy may depend more than usual on the coverage; its class is unchecked against measurements; its own record has a doubt", "r²SCAN+rVV10": -0.18, "rev-vdW-DF2": -0.15, "RPBE-D3": -0.19, "HSE06-D3": -0.26, "ωB97M-V": -0.2}, {"member": "SiH2Cl2", "note": "0.9 per nm²; no bond to the surface; counted from a metastable form of the clean slab; the search also met a lower product of a reaction, at -1.88 eV in r²SCAN+rVV10; that product may have a partly filled band, so its energy may depend more than usual on the coverage; its class is unchecked against measurements; its own record has a doubt", "r²SCAN+rVV10": -0.34, "rev-vdW-DF2": -0.28, "RPBE-D3": -0.34, "HSE06-D3": -0.47, "ωB97M-V": -0.36}, {"member": "SiHCl3", "note": "0.9 per nm²; no bond to the surface; counted from a metastable form of the clean slab; the search also met a lower product of a reaction, at -1.85 eV in r²SCAN+rVV10; that product may have a partly filled band, so its energy may depend more than usual on the coverage; its class is unchecked against measurements; its own record has a doubt", "r²SCAN+rVV10": -0.37, "rev-vdW-DF2": -0.29, "RPBE-D3": -0.34, "HSE06-D3": -0.51, "ωB97M-V": -0.39}, {"member": "SiCl4", "note": "0.9 per nm²; no bond to the surface; counted from a metastable form of the clean slab; its class is unchecked against measurements", "r²SCAN+rVV10": -0.38, "rev-vdW-DF2": -0.3, "RPBE-D3": -0.36, "HSE06-D3": -0.53, "ωB97M-V": -0.4}], "agreement": {"margin": 0.05, "all methods": {"on_each_member's_sign": {"agree": 4, "disagree": 0}, "on_each_pair's_order": {"agree": 3, "disagree": 0, "too_close_to_tell": 3}}, "rev-vdW-DF2 against r²SCAN+rVV10": {"on_each_member's_sign": {"agree": 4, "disagree": 0}, "on_each_pair's_order": {"agree": 3, "disagree": 0, "too_close_to_tell": 3}, "mean_difference": 0.0625, "mean_absolute_difference_as_percent_of_the_mean_size": 19.7, "mean_absolute_difference_in_changes_between_members_as_percent_of_their_mean_size": 27.0}, "RPBE-D3 against r²SCAN+rVV10": {"on_each_member's_sign": {"agree": 4, "disagree": 0}, "on_each_pair's_order": {"agree": 3, "disagree": 0, "too_close_to_tell": 3}, "mean_difference": 0.01, "mean_absolute_difference_as_percent_of_the_mean_size": 4.7, "mean_absolute_difference_in_changes_between_members_as_percent_of_their_mean_size": 22.2}, "HSE06-D3 against r²SCAN+rVV10": {"on_each_member's_sign": {"agree": 4, "disagree": 0}, "on_each_pair's_order": {"agree": 3, "disagree": 0, "too_close_to_tell": 3}, "mean_difference": -0.125, "mean_absolute_difference_as_percent_of_the_mean_size": 39.4, "mean_absolute_difference_in_changes_between_members_as_percent_of_their_mean_size": 34.9}, "ωB97M-V against r²SCAN+rVV10": {"on_each_member's_sign": {"agree": 4, "disagree": 0}, "on_each_pair's_order": {"agree": 3, "disagree": 0, "too_close_to_tell": 3}, "mean_difference": -0.02, "mean_absolute_difference_as_percent_of_the_mean_size": 6.3, "mean_absolute_difference_in_changes_between_members_as_percent_of_their_mean_size": 0.0}}}]}